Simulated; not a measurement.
{"reaction": "MoCp(CO)2(NO) + AlCl3 → MoCl(CO)2(NO) + AlCpCl2", "what": "Exchange of ligands in the gas: Cp on Mo changes places with Cl on the Al of AlCl3.", "abbreviations": {"Cp": "cyclopentadienyl, C5H5"}, "about": "One reaction of two uncharged molecules in the gas. The first is a precursor for atomic layer or chemical vapour deposition, a fragment of one or the product of its earlier exchanges, and the other a co-reactant, etchant, by-product or radical that it may meet. Such reactions run where doses overlap, and are only analogues of those on a surface. The reaction was listed by rule, so the same pair may react faster in another way, and its molecules may never have been made. Each is taken as a monomer, though some, such as BH3 and many of Al's, dimerise. Formulas show which atoms are joined, and no multiple bonds.", "method": {"program": "PySCF 2.15.1, in Gaussian basis sets with density fitting. Elements beyond Kr have scalar-relativistic core potentials, and lighter ones no relativity.", "search": "The learned potential OrbMol-v2 searched each molecule's shapes, conformers and spins. It sought the path from random guesses with the bonds half made, and by drawing the free molecules together, and followed each saddle down on both sides. Isomers of one complex are taken to interconvert freely.", "structures": "The lowest few forms of each molecule and the lowest path's saddles were relaxed in ωB97X-D3(BJ), in def2-TZVP with def2-SVP on C and H. So were that path's intermediates, and the reactants' complex and the deepest one where the potential binds them by over 34 kJ/mol, in one whole spin. That functional also gave the harmonic vibrations (by finite differences), the dipoles, the Mayer bond orders and the Hirshfeld charges, whose free atoms are spherical, spin-restricted Hartree–Fock ones.", "energies": "Single points on those structures in def2-TZVPD, with no counterpoise correction. ωB97M-V is the main method, and each molecule has the spin that is lowest in it. Open shells are unrestricted, and so is a singlet saddle, pair's complex or molecule with a partly filled d shell, where ωB97X-D3(BJ) finds that lower. Those states were tested for stability only in that functional, from which the others start. The d⁰ molecules of Cr, Ru and Os were tested too, unless a doubt says otherwise, but are taken as open shells only where all four functionals prefer that by 8 kJ/mol or more, since exact exchange favours it. Other singlet molecules are restricted and untested. r²SCAN has no exact exchange, and usually puts barriers too low. Spin–orbit coupling is left out, but for the levels of free O, OH and halogen atoms, which are from separate first-order PBE0 runs in our DFT code.", "CCSD(T)": "On restricted Hartree–Fock orbitals with a frozen core, in def2-TZVPP, plus MP2's change on going to def2-QZVPP. It isn't extrapolated to a complete basis. Transition metals' outer s and p shells, and the d shells of Ga to Br and In to I, are correlated in these valence bases with no counterpoise correction, which overbinds their saddles and complexes (by up to 26 kJ/mol, or 39%, in a few tests in MP2).", "thermal_terms": "Ideal gases at 1 bar, of rigid rotors with unscaled harmonic vibrations, each in one conformer. The entropy of modes under about 100 cm⁻¹ is damped by Grimme's formula. All the methods share these terms.", "rates": "Transition-state theory from the free reactants over each saddle, with Eckart's tunnelling. That is in series with their meeting, as hard spheres 5 Å across, and with the products' parting, by detailed balance with such a meeting (or for a single product, with its falling apart at kT/h). They're forward rates, in the limit of high pressure, with any complex in a steady state. An error of 10 kJ/mol changes one eightfold at 300 °C. The shared entropies' error can be tenfold too, and isn't in the spread."}, "known_errors": ["Against measurements on small molecules, ωB97M-V missed three of our five marks. Its reaction enthalpies are off by 7 kJ/mol on average (8%) in 27 cases with no transition metal, which passed, and by 20 (24%) in 14 with one, which missed. Its 16 rates of abstraction are off threefold on average, which passed. Its 12 other rates are off twentyfold, and their changes between like cases by 106%, which missed. The worst are its only two of transition metals: Ti(NMe2)4 with NH3 is ten million times too slow, for no known reason, and Fe(CO)4 with H2, which changes spin, 20,000 times too fast. Its 20 activation energies are off by 7 kJ/mol (42%), which missed. In that order CCSD(T), which lacks that Ti case, is off by 6%, 16%, elevenfold, eightfold and 21%. Four more cases have no calculated rate. Nearly all the rates are of silanes and germanes, and none is of Mo, W, Ru, Rh or Ir, nor of an exchange between centres, a silylation, an addition to an oxo or a transfer of O.", "In 47 random cases with a rate, most of them small, a separate search from other random starts gave one over ten times higher in 1 (2%), by 300,000 times, and over ten times lower in 2.", "DFT refines only the potential's lowest saddle for a stage, unless that fails. "], "molecules": {"MoCp(CO)2(NO)": {"spin": "singlet", "reacting_bonds": ["Mo–C 2.34 Å, order 0.40; summed over that group's 5 donor atoms, 1.78"], "charges_e": ["Mo +0.36"], "dipole_D": 3.64, "symmetry_number": 1}, "AlCl3": {"spin": "singlet", "reacting_bonds": ["Al–Cl 2.07 Å, order 1.27"], "charges_e": ["Al +0.54"], "dipole_D": 0.0, "symmetry_number": 6}, "MoCl(CO)2(NO)": {"spin": "singlet", "reacting_bonds": ["Mo–Cl 2.31 Å, order 0.88"], "charges_e": ["Mo +0.47"], "dipole_D": 0.83, "symmetry_number": 1}, "AlCpCl2": {"spin": "singlet", "reacting_bonds": ["Al–C 2.19 Å, order 0.47; summed over that group's 5 donor atoms, 2.18"], "charges_e": ["Al +0.46"], "dipole_D": 4.17, "symmetry_number": 1}}, "reaction_enthalpy_at_298_K_kJ_mol": {"ωB97M-V": 155.3, "PW6B95-D3(BJ)": 143.5, "PBE0-D3(BJ)": 142.7, "r²SCAN-D4": 141.3, "CCSD(T)": 179.0, "range": "37.7 kJ/mol, 25% of their mean size", "signs": "agree"}, "of_which_zero_point_kJ_mol": -1.9, "reaction_entropy_at_298_K_J_mol_K": 28.1, "ωB97M-V_reaction_free_energy_at_1_bar_kJ_mol": {"100 °C": 144.9, "200 °C": 142.3, "300 °C": 139.6, "400 °C": 136.9}, "paths": [{"whole_spin": "singlet", "tries": 64, "path": "The lowest found. A lower one may exist.", "stages": [{"imaginary_mode_cm-1": "91i", "enthalpy_over_the_free_reactants_at_298_K_kJ_mol": {"ωB97M-V": 23.3, "PW6B95-D3(BJ)": 22.8, "PBE0-D3(BJ)": 23.7, "r²SCAN-D4": 26.3, "range": "3.5 kJ/mol, 15% of their mean size", "signs": "agree"}, "of_which_zero_point_kJ_mol": -0.5, "entropy_at_298_K_J_mol_K": -190.5, "parting": ["Mo–C 2.41 Å, order 0.31; summed over that group's 5 donor atoms, 1.24", "Al–Cl 2.15 Å, order 0.89"], "forming": ["Mo–Cl 2.90 Å, order 0.34", "Al–C 2.06 Å, order 0.62"], "charge_on_the_first_reactants_atoms_e": 0.29, "structure_Å": "Mo 0.00 0.00 0.00; C -2.41 1.12 0.16; H -2.65 2.10 -0.26; C -1.82 0.90 1.40; H -1.52 1.66 2.12; C -1.73 -0.54 1.60; H -1.33 -1.03 2.49; C -2.19 -1.18 0.46; H -2.28 -2.25 0.31; C -2.71 -0.16 -0.48; H -3.77 -0.28 -0.78; C 1.35 1.38 -0.58; O 2.15 2.16 -0.84; C 1.06 -1.40 -0.98; O 1.66 -2.21 -1.49; N 1.00 -0.27 1.41; O 1.68 -0.43 2.34; Al -2.30 -0.41 -2.48; Cl -1.98 -2.48 -2.77; Cl -0.49 0.73 -2.76; Cl -3.91 0.45 -3.55"}, {"no_barrier": "On the potential the free products can fall together into an intermediate with both the old and the new bonds with no barrier. ωB97X-D3(BJ) single points at 25 places on that approach, from +5 to -201 kJ/mol over those molecules in their lowest spins, show none over 4 kJ/mol, though one between two of them wouldn't show, and that functional and basis tend to bind more than ωB97M-V does."}], "lowest_complexes_found": [{"what": "the reactants' complex", "enthalpy_over_the_free_reactants_at_298_K_kJ_mol": {"ωB97M-V": -68.1, "PW6B95-D3(BJ)": -70.9, "PBE0-D3(BJ)": -72.1, "r²SCAN-D4": -76.6, "range": "8.5 kJ/mol, 12% of their mean size", "signs": "agree"}, "entropy_at_298_K_J_mol_K": -180.8, "parting": ["Mo–C 2.33 Å, order 0.41; summed over that group's 5 donor atoms, 1.88", "Al–Cl 2.11 Å, order 1.14"], "forming": ["Mo–Cl 4.39 Å, order 0.00", "Al–C 4.16 Å, order 0.00"], "other_bonds_between_the_two": ["O–Al 1.96 Å, order 0.51"], "charge_on_the_first_reactants_atoms_e": 0.28}, {"what": "an intermediate with both the old and the new bonds", "enthalpy_over_the_free_reactants_at_298_K_kJ_mol": {"ωB97M-V": -26.4, "PW6B95-D3(BJ)": -30.3, "PBE0-D3(BJ)": -30.4, "r²SCAN-D4": -27.1, "range": "4.0 kJ/mol, 14% of their mean size", "signs": "agree"}, "entropy_at_298_K_J_mol_K": -189.3, "parting": ["Mo–C 2.58 Å, order 0.34; summed over that group's 5 donor atoms, 0.63", "Al–Cl 2.20 Å, order 0.80"], "forming": ["Mo–Cl 2.56 Å, order 0.47", "Al–C 1.99 Å, order 0.80; summed over that group's 5 donor atoms, 1.05"], "other_bonds_between_the_two": ["Mo–Cl 2.62 Å, order 0.44"], "charge_on_the_first_reactants_atoms_e": 0.09}]}], "rates": {"°C": [100, 200, 300, 400], "log10_rate_constant_cm3_per_molecule_and_s": {"ωB97M-V": [-29.9, -25.3, -22.3, -20.1], "PW6B95-D3(BJ)": [-28.3, -24.0, -21.2, -19.2], "PBE0-D3(BJ)": [-28.2, -23.9, -21.1, -19.2], "r²SCAN-D4": [-28.0, -23.7, -21.0, -19.1], "range": [1.9, 1.6, 1.3, 1.0]}, "ωB97M-V_log10_chance_per_collision": [-20.3, -15.7, -12.7, -10.6], "ωB97M-V_limited_at_300_°C_by": "the products' parting, so this is only a ceiling, and the need to line up can make the real rate far lower", "ωB97M-V_tunnelling_factor_at_the_highest_saddle": [1.0, 1.0, 1.0, 1.0]}, "run_times": ["search over shapes, conformers and spins, with the learned potential OrbMol-v2, 4 runs (4 to 17 atoms): 13 to 121 s each on 4 vCPUs (AMD EPYC).", "ωB97X-D3(BJ) relaxations and vibrations, and single points in four functionals, in PySCF, 2 runs (13 to 17 atoms): 547 to 5,195 s each on 8 vCPUs (AMD EPYC).", "ωB97X-D3(BJ) relaxations and vibrations, and single points in four functionals, in PySCF (4 atoms): 68 s on 4 vCPUs (AMD EPYC).", "ωB97X-D3(BJ) relaxations and vibrations, and single points in four functionals, in PySCF (8 atoms): 3,765 s on 16 vCPUs (AMD EPYC).", "search for a reaction's path, with the learned potential OrbMol-v2 (21 atoms): 631 s on 16 vCPUs (AMD EPYC).", "ωB97X-D3(BJ) saddle search and vibrations, and single points in four functionals, in PySCF (21 atoms): 2,945 s on 32 vCPUs (Intel Xeon).", "ωB97X-D3(BJ) single points along a path, in PySCF (21 atoms): 1,817 s on 32 vCPUs (AMD EPYC).", "ωB97X-D3(BJ) relaxation of a complex, its vibrations, and single points in four functionals, in PySCF, 2 runs (21 atoms): 3,897 to 5,447 s each on 32 vCPUs (AMD EPYC, Intel Xeon).", "CCSD(T) in a triple-zeta basis, and MP2 in that and a quadruple-zeta one, in PySCF (17 atoms): 10,282 s on 32 vCPUs (AMD EPYC).", "CCSD(T) in a triple-zeta basis, and MP2 in that and a quadruple-zeta one, in PySCF (4 atoms): 81 s on 4 vCPUs (AMD EPYC).", "CCSD(T) in a triple-zeta basis, and MP2 in that and a quadruple-zeta one, in PySCF, 2 runs (8 to 13 atoms): 1,161 to 1,716 s each on 16 vCPUs (AMD EPYC, Intel Xeon)."]}